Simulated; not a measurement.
{"formula": "CaPt5As", "space_group": "P4/mmm", "property": "orbital make-up of the electronic states", "method": {"name": "r²SCAN, with Löwdin's projections of the states", "program": "our DFT code", "known_error": "In our tests on 61 crystals, our DFT code and VASP agreed within 0.05 eV on a centre and 1 point on a share nine times in ten, but another choice of orbitals often changes a share by 10 to 60% of itself, and typically moves a centre by 0.1 eV, or by 0.3 for an early metal's d and 0.7 for a metal's p."}, "notes": ["Our DFT code projects the states on free atoms' orbitals, made orthogonal by Löwdin's method, and our own script averages over energy, so counts and shares are approximate.", "A shell's centre is the mean energy of the middle 80% of its filled states, over all its element's atoms, and its marks are the means around their 10% and 90% points. Its count includes its share of the bonds, so a formally empty shell has one too.", "Energies are from the Fermi level, and states are counted down to −12 eV, or −17 for As 4s and As 4p. A shell may have gaps between its marks, so its centre is a mean and needn't be a level. Weight in a distant band can pull a mark far out, and the centre too.", "Densities of states are of both spins, and are converged to about 5%, except beside narrow peaks and in dips. Those at the Fermi level are averaged over about 0.1 eV, so beside a steep edge they take in its tail.", "The rest of the states lies in shells that aren't named, such as most elements' outer s, or in no orbital, as between the atoms. Most metals' empty p shells aren't projected on, so their neighbours' counts and shares take in part of that weight.", "The empty d shell of Ca is projected on for the shares, and not for the counts.", "The d shell of Ca is wide enough to take in part of the neighbours' states, so its weight at the Fermi level can be too high.", "These states are calculated without spin–orbit coupling, which would split Pt 5d."], "values": {"filled_shells": {"Pt 5d": {"electrons_per_atom": 9.1, "centre_eV": -2.96, "lower_mark_eV": -5.1, "upper_mark_eV": -1.1}, "As 4s": {"electrons_per_atom": 1.6, "centre_eV": -12.62, "lower_mark_eV": -13.6, "upper_mark_eV": -4.5}, "As 4p": {"electrons_per_atom": 3.4, "centre_eV": -5.63, "lower_mark_eV": -7.4, "upper_mark_eV": -1.4}}, "states_at_the_fermi_level_per_eV_per_atom": 0.32, "mean_states_per_eV_per_atom_in_ranges_from_the_fermi_level": {"−1.5 to 0 eV": 0.89, "−0.3 to 0 eV": 0.49, "0 to 0.3 eV": 0.24, "0 to 1.5 eV": 0.26}, "shares_at_the_fermi_level_percent": {"Pt 5d": 68, "As 4p": 7, "Ca 3d": 4, "As 4s": 2, "the rest": 20}, "states_at_the_fermi_level_per_eV_per_atom_of_its_element": {"Ca 3d": 0.085, "Pt 5d": 0.3, "As 4s": 0.041, "As 4p": 0.15}}, "structure": {"cell": {"a": 4.021, "c": 7.266}, "sites": [["Ca", "1a", 0, 0, 0], ["Pt", "1c", 0.5, 0.5, 0], ["Pt", "4i", 0, 0.5, 0.2905], ["As", "1d", 0.5, 0.5, 0.5]], "relaxed_in": "r²SCAN", "starting_structure": "a guess, made by putting other elements into another crystal's structure, and relaxing or resizing it with learned potentials"}, "ground_state": {"method": "r²SCAN", "program": "our DFT code", "energy_above_hull_meV_per_atom": 76, "magnetic_order": "none"}, "notes_on_the_results": {"notes": ["Within 1.5 eV of the Fermi level the density of states, per eV and atom and averaged over about 0.1 eV, is highest (1.90) at the lower end of that range. Within 1.5 eV of the Fermi level it is lowest (0.13) at +0.55 eV."]}, "run_times": {"this_property": ["Our DFT code, r²SCAN single point with density of states, 2 runs (7 atoms, 405 k-points, 2,304-point k-mesh for the density of states): 26 to 38 s each on 4 vCPUs.", "Of these, the runs added for the analysis of the shells (methods run: r²SCAN) used 2.5 vCPU-minutes.", "Of these, the runs added for the analysis of the Fermi level (methods run: r²SCAN) used 1.7 vCPU-minutes.", "A calculation may also rest on runs that weren't added for it."]}}